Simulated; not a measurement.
{"formula": "Sr3ScRu2O9", "space_group": "P2_1/c", "property": "magnetic ground state among collinear orders", "method": {"name": "r²SCAN", "program": "dft", "known_error": "On oxides and halides that come out as metals without a U in our tests, it told rightly whether a magnet has a net moment or is an antiferromagnet in 25 of 44, and gave moments to 32 of 38 that have no magnetic order. Its competing phases and elements may have used any of our builds. Put on one zero, their energies agreed within 0.13 meV per atom in nine of ten, but about one magnetic run in fifty ended in another state."}, "notes": ["The moments are spins alone, and a site's is that within a sphere whose radius is about 0.4 of its atom's shortest bond. That holds only a third to three quarters of a 4d or 5d ion's spin.", "A label such as Ru1 counts that element's sites, in the structure's order.", "Without a U, r²SCAN can turn an insulating oxide or halide with moments into a metal.", "r²SCAN can give a metal moments that are too large, or that the real one lacks, and can choose the wrong order."], "caution": "Some of these results are doubtful; see the notes after them.", "structure": {"cell": {"a": 13.771, "b": 5.596, "c": 9.716, "beta": 90.3}, "sites": [["Sr", "4e", 0.0817, 0.0134, 0.6681], ["Sr", "4e", 0.2506, 0.5158, 0.4991], ["Sr", "4e", 0.4163, 0.0139, 0.3336], ["Sc", "2a", 0, 0, 0], ["Sc", "2b", 0.5, 0, 0], ["Ru", "4e", 0.1675, -0.0002, 0.3326], ["Ru", "4e", 0.3325, 0.4991, 0.166], ["O", "4e", 0.0725, 0.2239, 0.4039], ["O", "4e", 0.0854, 0.7376, 0.3913], ["O", "4e", 0.1028, 0.0036, 0.1561], ["O", "4e", 0.2318, 0.5042, 0.0188], ["O", "4e", 0.2524, 0.2283, 0.7762], ["O", "4e", 0.2668, 0.7279, 0.7616], ["O", "4e", 0.3983, 0.2377, 0.0758], ["O", "4e", 0.4111, 0.7233, 0.063], ["O", "4e", 0.4289, 0.0036, 0.8123]], "relaxed_in": "r²SCAN", "starting_structure": "a guess, made by putting other elements into another crystal's structure, and relaxing or resizing it with learned potentials"}, "values": {"magnetic_order": "antiferromagnetic", "kind_of_order_is_decided_in_this_method": false, "net_moment_μB_per_formula_unit": 0.0, "site_moments_μB": {"Ru1": [1.31, -1.31], "Ru2": [1.31, -1.31], "O1": [0.11, -0.11], "O2": [0.11, -0.11], "O3": [0.12, -0.12], "O4": [0.2, -0.2], "O5": [0.2, -0.2], "O6": [0.2, -0.2], "O7": [0.11, -0.11], "O8": [0.1, -0.1], "O9": [0.1, -0.1]}, "list_of_orders": [{"order": "the ground state's order (spins opposed in none of the Ru1–Ru2 pairs at 3.95 Å, none of the Ru2–Ru2 pairs at 5.60 Å, none of the Ru1–Ru1 pairs at 5.61 Å and all of the Ru2–Ru2 pairs at 5.63 Å)", "energy_meV_per_magnetic_atom": 0.0}, {"order": "parallel spins", "energy_meV_per_magnetic_atom": 0}, {"order": "spins opposed in none of the Ru1–Ru2 pairs at 3.95 Å, none of the Ru2–Ru2 pairs at 5.60 Å, 1/4 of the Ru1–Ru1 pairs at 5.61 Å and none of the Ru2–Ru2 pairs at 5.63 Å", "energy_meV_per_magnetic_atom": 0.0}, {"order": "spins opposed in all of the Ru1–Ru2 pairs at 3.95 Å, none of the Ru2–Ru2 pairs at 5.60 Å, none of the Ru1–Ru1 pairs at 5.61 Å and none of the Ru2–Ru2 pairs at 5.63 Å", "energy_meV_per_magnetic_atom": 96}]}, "ground_state": {"method": "r²SCAN", "program": "dft", "energy_above_hull_meV_per_atom": 0}, "notes_on_the_results": {"notes": ["By their coarse meshes of k-points, the list's energies can be several meV off.", "Learned potentials relaxed some other structures of this formula and put them higher, and DFT didn't calculate them, so one may still be lower.", "The magnetic order is undecided, since the lowest states are too close to rank with confidence. One of them has a net moment of 5.0 μB per formula unit, and the values are for another. Spins are parallel out to 5.61 Å, and opposed in all of the Ru2–Ru2 pairs at 5.63 Å and in none of the Ru1–Ru1 pairs at 5.66 Å. The pairs that O bridges at over 140° are Ru–O–Ru at 3.95 Å (162 to 163°), all parallel.", "This is the lowest state found from 21 collinear starts. The list's distances and energies, per Ru, are from rougher runs with fewer k-points, on the structure relaxed from parallel spins. With the two compared states relaxed and with the full k-points, this state lies 1.5 meV per Ru below parallel spins. The list leaves out further states, from +10.4 up.", "The ground state leaves out spin–orbit coupling, which is strong on Ru, and can change or remove the moments, and with them the order and any gap."]}}